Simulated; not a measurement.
{"material": "Fm-3m RbBr(100) on P2₁/c La₂SiO₅(10-1)", "family": "junctions of semiconductors and insulators", "design": {"substrate": "La2SiO5", "film": "RbBr", "fit": 1}, "method": "One abrupt interface between two stoichiometric slabs in vacuum, at 0 K, with the film strained to the substrate. Indices are on the axes of each space group's standard setting. Each crystal was relaxed beforehand in r²SCAN+rVV10 in VASP. The learned potential PET-MAD ranked its faces and endings, and with D3 chose the arrangement, and but for magnetic metals and some other magnets set the film's thinning and inner displacements and each slab's far face, which DFT holds as they are. r²SCAN+rVV10 in our DFT code (PAW, 480 eV, dipole correction) relaxed up to 6 Å on each side of the interface, and the same atoms of each slab alone, for up to three pairs of endings. The values are those of the pair with the highest work of separation less the cost of its two cuts, which is the potential's less what the bare slabs gain in DFT. Band edges are those of the unstrained bulk crystals in HSE06, plus any spin–orbit shift from r²SCAN in VASP, lined up by the atoms' potentials in each slab's middle, and followed to the interface along any field there.", "check_against_measurements": {"summary": "The valence offsets were compared with published measurements on 103 pairs, whatever face was measured, and the conduction offsets on 40, many of them derived from measured gaps. They were 0.91 and 0.93 eV off (root mean square). Half of the valence offsets were within 0.38 eV, but 19 missed by over 1 eV, and the worst by 3.9 eV. Sorted afterwards, those with a face that is said to be made neutral by a partly filled plane, or with a warning of a field, did no better than predicting no change, and those with a gap of over 6 eV were about 1.2 eV off. The work and the dipole are unchecked. About a fifth of the library was added after this comparison: most of its magnets, ordered alloys and semimetals, every crystal of over 24 atoms, and those with Pr, Nd or a noble gas.", "properties": {"valence offset": {"bar": "missed, with a mean error in a change of 0.92 eV, against a bar of 0.35 and 1.76 for predicting no change", "least_change_taken_as_resolved": "0.95 eV"}, "conduction offset": {"bar": "missed, with a mean error in a change of 0.70 eV, against a bar of 0.35 and 1.42 for predicting no change", "least_change_taken_as_resolved": "0.95 eV"}}}, "known_limit": "Our DFT code often warns that a k-mesh, which is shifted off Γ, lacks the crystal's symmetry. For 107 bulk crystals with that warning, the HSE06 gaps were within 0.1 eV of VASP's. Its effect on the slabs is untested.", "warnings": ["Only those faces of La₂SiO₅ that have small cells were tried, so it may have one of lower energy.", "Nothing tests how far the two crystals would react in time, or whether this interface could be grown. Other faces, endings or oxygen contents can give very different values."], "substrate": {"formula": "La2SiO5", "space_group": "P2_1/c", "lattice_lengths_A": [9.279, 7.502, 7.012], "face": "(10-1)", "cells_in_the_ending": 1, "outer_planes_before_relaxing": "O₂, O₃ at 0.4 Å, La₂Si at 1.0 Å, La₂Si at 1.3 Å", "on_the_relaxed_bare_face": "each element's outermost atom lies at a depth of 0.0 Å for O, 0.9 Å for La and 1.0 Å for Si", "hse06_gap_eV": 6.24, "r2scan_rvv10_gap_without_spin_orbit_coupling_eV": 5.07, "spin_orbit_coupling_included": true, "bare_ionisation_energy_eV": 6.96, "bare_electron_affinity_eV": 0.72}, "film": {"formula": "RbBr", "space_group": "Fm-3m", "lattice_lengths_A": [6.857, 6.857, 6.857], "face": "(100)", "cells_in_the_ending": 1, "outer_planes_before_relaxing": "RbBr, RbBr at 3.4 Å", "on_the_relaxed_bare_face": "each element's outermost atom lies at a depth of 0.0 Å for Rb and 0.0 Å for Br", "note": "The lattice lengths are the unstrained crystal's, and the bare levels the strained film's.", "hse06_gap_eV": 5.36, "r2scan_rvv10_gap_without_spin_orbit_coupling_eV": 4.85, "spin_orbit_coupling_included": true, "bare_ionisation_energy_eV": 6.39, "bare_electron_affinity_eV": 1.03}, "fit": "6 cells of RbBr(100) on 2 of La₂SiO₅(10-1), with [011] along [101], in 145.3 Å² and 264 atoms; the film is strained by +3.1% and −0.2% in the plane and +0.0% along its normal", "values": {"valence_offset_eV": -0.12, "conduction_offset_eV": -1.0, "work_of_separation_J_per_m2": 0.45, "shortest_distance_across_A": 2.68, "interface_dipole_eV": -0.69, "alignment": "between types I and II, as the two valence edges are nearly level"}, "standard_errors": {}, "definitions": {"valence_offset_eV": "The film's valence edge less the substrate's.", "conduction_offset_eV": "The film's conduction edge less the substrate's.", "work_of_separation_J_per_m2": "The energy to part the interface into two relaxed slabs, with the film still strained.", "shortest_distance_across_A": "The shortest distance between an atom of the substrate and one of the film.", "interface_dipole_eV": "How far joining raises the film's levels against the substrate's, from where a common vacuum level puts them."}, "search": ["the learned potential PET-MAD, with D3's dispersion, relaxed 32 placings, and has a work of separation of 0.48 J/m² for this one", "La₂SiO₅ ends, before relaxing and in one cell of its face, in O₂, O₃ at 0.4 Å, La₂Si at 1.0 Å, La₂Si at 1.3 Å", "RbBr ends, before relaxing and in one cell of its face, in RbBr, RbBr at 3.4 Å"], "other_endings": [], "bonding": "shortest distance across 2.68 Å (Rb–O, the film's atom first); contacts within 1.17 times their covalent radii and 0.7 Å of both atoms' shortest: Rb–O 6.2 per nm² at 2.68–3.34 Å, Br–La 4.1 per nm² at 3.20–3.63 Å, Rb–Si 1.4 per nm² at 3.41–3.48 Å", "structure": {"cell_A": [[0.0, 9.682, 0.0], [-15.003, 0.0, 0.0], [0.0, 0.0, 51.2]], "symbols": "O O O O O La La Si Si La La O O O O O O O O O O La La Si Si La La O O O O O O O O O O La La Si Si La La O O O O O O O O O O La La Si Si La La O O O O O O O O O O La La Si Si La La O O O O O O O O O O La La Si Si La La O O O O O O O O O O La La Si Si La La O O O O O O O O O O La La Si Si La La O O O O O O O O O O La La Si Si La La O O O O O O O O O O La La Si Si La La O O O O O O O O O O La La Si Si La La O O O O O O O O O O La La Si Si La La O O O O O Rb Br Rb Br Rb Br Rb Br Rb Br Rb Br Rb Br Rb Br Rb Br Rb Br Rb Br Rb Br Rb Br Rb Br Rb Br Rb Br Rb Br Rb Br Rb Br Rb Br Rb Br Rb Br Rb Br Rb Br Rb Br Rb Br Rb Br Rb Br Rb Br Rb Br Rb Br Rb Br Rb Br Rb Br Rb Br Rb Br", "substrate_atoms": 192, "positions_from_the_learned_potential_A": [[-6.87, 5.78, 6.87], [-3.57, 2.33, 7.14], [-4.74, 9.48, 7.29], [-1.84, 4.46, 7.42], [-0.92, 9.47, 7.52], [-4.8, 4.43, 7.71], [-6.59, 8.07, 7.79], [-0.51, 5.23, 7.91], [-4.39, 1.22, 8.0], [-2.77, 8.19, 8.2], [-1.31, 2.09, 8.18], [-4.62, 6.65, 8.49], [-5.67, 2.0, 8.6], [-0.93, 6.59, 8.76], [-7.15, 4.16, 8.81], [-3.24, 0.77, 9.12], [-4.28, 4.27, 9.99], [-0.32, 0.87, 10.29], [-6.51, 8.15, 10.29], [-1.89, 2.99, 10.45], [-2.8, 7.98, 10.54], [-6.4, 2.95, 10.8], [-4.69, 6.58, 10.93], [-3.17, 3.73, 11.08], [-6.94, 9.49, 11.15], [-0.93, 6.62, 11.29], [-2.6, 0.58, 11.42], [-6.53, 5.25, 11.7], [-5.66, 0.55, 11.78], [-2.76, 5.08, 11.91], [-4.03, 2.67, 11.98], [-0.53, 8.92, 12.24], [-6.97, 2.81, 13.18], [-3.47, 9.06, 13.44], [-4.74, 6.65, 13.51], [-1.86, 1.49, 13.64], [-0.95, 6.49, 13.72], [-4.91, 1.5, 14.01], [-6.57, 5.1, 14.13], [-0.58, 2.26, 14.26], [-4.34, 8.0, 14.34], [-2.82, 5.16, 14.48], [-1.15, 8.77, 14.59], [-4.7, 3.77, 14.88], [-5.61, 8.77, 14.96], [-0.99, 3.61, 15.1], [-7.22, 1.21, 15.17], [-3.22, 7.45, 15.43], [-4.28, 1.35, 16.36], [-0.28, 7.59, 16.62], [-6.51, 5.19, 16.69], [-1.89, 0.03, 16.83], [-2.8, 5.03, 16.91], [-6.35, 0.03, 17.2], [-4.69, 3.64, 17.31], [-3.17, 0.79, 17.44], [-6.92, 6.54, 17.53], [-0.94, 3.7, 17.66], [-2.6, 7.3, 17.78], [-6.55, 2.31, 18.06], [-5.65, 7.31, 18.15], [-2.76, 2.14, 18.28], [-4.03, 9.42, 18.35], [-0.53, 5.98, 18.61], [-6.97, 9.56, 19.55], [-3.47, 6.09, 19.81], [-4.73, 3.7, 19.87], [-1.88, 8.29, 20.0], [-0.96, 3.53, 20.1], [-4.87, 8.23, 20.35], [-6.55, 2.15, 20.48], [-0.57, 8.98, 20.63], [-4.34, 5.04, 20.71], [-2.8, 2.2, 20.86], [-1.13, 5.81, 21.02], [-4.68, 0.81, 21.23], [-5.63, 5.79, 21.31], [-0.96, 0.64, 21.51], [-7.16, 7.94, 21.5], [-3.26, 4.48, 21.82], [-4.27, 8.05, 22.62], [-0.11, 4.71, 22.88], [-6.51, 2.17, 22.99], [-1.99, 6.57, 23.24], [-2.88, 2.11, 23.28], [-6.29, 6.77, 23.54], [-4.68, 0.62, 23.62], [-3.17, 7.53, 23.75], [-6.86, 3.53, 23.82], [-0.89, 0.79, 24.01], [-2.96, 4.35, 24.17], [-6.53, 8.97, 24.37], [-5.51, 4.23, 24.36], [-2.66, 8.92, 24.42], [-4.14, 6.61, 24.68], [-0.72, 3.15, 24.86], [-14.37, 5.78, 6.87], [-11.07, 2.33, 7.14], [-12.24, 9.48, 7.29], [-9.34, 4.46, 7.42], [-8.43, 9.47, 7.52], [-12.3, 4.43, 7.71], [-14.09, 8.07, 7.79], [-8.02, 5.23, 7.91], [-11.9, 1.22, 8.0], [-10.27, 8.19, 8.2], [-8.81, 2.09, 8.18], [-12.12, 6.65, 8.49], [-13.17, 2.0, 8.6], [-8.43, 6.59, 8.76], [-14.65, 4.16, 8.81], [-10.74, 0.77, 9.12], [-11.78, 4.27, 9.99], [-7.82, 0.87, 10.29], [-14.01, 8.15, 10.29], [-9.39, 2.99, 10.45], [-10.3, 7.98, 10.54], [-13.9, 2.95, 10.8], [-12.2, 6.58, 10.93], [-10.67, 3.73, 11.08], [-14.44, 9.49, 11.15], [-8.43, 6.62, 11.29], [-10.1, 0.58, 11.42], [-14.04, 5.25, 11.7], [-13.16, 0.55, 11.78], [-10.26, 5.08, 11.91], [-11.53, 2.67, 11.98], [-8.03, 8.92, 12.24], [-14.47, 2.81, 13.18], [-10.97, 9.06, 13.44], [-12.25, 6.65, 13.51], [-9.36, 1.49, 13.64], [-8.45, 6.49, 13.72], [-12.41, 1.5, 14.01], [-14.07, 5.1, 14.13], [-8.09, 2.26, 14.26], [-11.84, 8.0, 14.34], [-10.32, 5.16, 14.48], [-8.66, 8.77, 14.59], [-12.2, 3.77, 14.88], [-13.11, 8.77, 14.96], [-8.5, 3.61, 15.1], [-14.72, 1.21, 15.17], [-10.72, 7.45, 15.43], [-11.78, 1.35, 16.36], [-7.78, 7.59, 16.62], [-14.01, 5.19, 16.69], [-9.4, 0.03, 16.83], [-10.3, 5.03, 16.91], [-13.85, 0.03, 17.2], [-12.19, 3.64, 17.31], [-10.67, 0.79, 17.44], [-14.42, 6.54, 17.53], [-8.44, 3.7, 17.66], [-10.1, 7.3, 17.78], [-14.05, 2.31, 18.06], [-13.15, 7.31, 18.15], [-10.26, 2.14, 18.28], [-11.53, 9.42, 18.35], [-8.03, 5.98, 18.61], [-14.47, 9.56, 19.55], [-10.91, 6.08, 19.77], [-12.19, 3.7, 19.93], [-9.32, 8.23, 20.01], [-8.45, 3.54, 20.09], [-12.42, 8.21, 20.39], [-14.06, 2.17, 20.52], [-8.06, 9.0, 20.65], [-11.76, 5.06, 20.72], [-10.29, 2.2, 20.9], [-8.57, 5.83, 20.93], [-12.2, 0.82, 21.29], [-12.99, 5.86, 21.35], [-8.48, 0.64, 21.52], [-14.73, 7.86, 21.46], [-10.63, 4.53, 21.81], [-11.7, 8.03, 22.67], [-7.72, 4.63, 22.95], [-14.07, 2.22, 23.08], [-9.25, 6.81, 23.17], [-10.31, 2.15, 23.38], [-13.64, 6.67, 23.65], [-12.25, 0.63, 23.66], [-10.55, 7.56, 23.76], [-14.46, 3.61, 23.89], [-8.4, 0.74, 24.13], [-9.96, 4.42, 24.07], [-14.1, 8.97, 24.11], [-13.14, 4.27, 24.54], [-10.25, 8.97, 24.53], [-11.35, 6.45, 24.66], [-7.97, 3.03, 24.92], [-8.78, 5.89, 44.33], [-11.28, 3.47, 44.33], [-11.27, 3.48, 40.92], [-8.78, 5.89, 40.92], [-8.78, 5.89, 37.49], [-11.28, 3.47, 37.49], [-11.28, 3.47, 34.06], [-8.78, 5.89, 34.06], [-8.75, 5.89, 30.57], [-11.34, 3.54, 30.47], [-11.84, 3.95, 27.12], [-8.65, 5.82, 26.83], [-3.78, 5.89, 44.33], [-6.28, 3.47, 44.33], [-6.27, 3.48, 40.92], [-3.78, 5.89, 40.92], [-3.78, 5.89, 37.49], [-6.28, 3.47, 37.49], [-6.28, 3.47, 34.06], [-3.78, 5.89, 34.06], [-3.74, 5.82, 30.74], [-6.32, 3.48, 30.64], [-6.33, 3.41, 27.22], [-3.46, 5.28, 27.47], [-13.78, 5.89, 44.33], [-1.28, 3.47, 44.33], [-1.27, 3.48, 40.92], [-13.79, 5.89, 40.92], [-13.78, 5.89, 37.49], [-1.28, 3.47, 37.49], [-1.28, 3.47, 34.06], [-13.78, 5.89, 34.06], [-13.84, 6.0, 30.68], [-1.18, 3.41, 30.78], [-0.79, 3.38, 27.55], [-14.04, 6.35, 27.23], [-8.78, 1.05, 44.33], [-11.28, 8.31, 44.33], [-11.27, 8.32, 40.92], [-8.78, 1.05, 40.92], [-8.78, 1.05, 37.49], [-11.28, 8.31, 37.49], [-11.28, 8.31, 34.06], [-8.78, 1.05, 34.06], [-8.79, 1.04, 30.65], [-11.24, 8.27, 30.61], [-11.13, 8.17, 27.16], [-8.54, 0.72, 27.32], [-3.78, 1.05, 44.33], [-6.28, 8.31, 44.33], [-6.27, 8.32, 40.92], [-3.78, 1.05, 40.92], [-3.78, 1.05, 37.49], [-6.28, 8.31, 37.49], [-6.28, 8.31, 34.06], [-3.78, 1.05, 34.06], [-3.8, 1.13, 30.59], [-6.2, 8.29, 30.53], [-5.92, 8.11, 27.11], [-3.72, 1.27, 26.82], [-13.78, 1.05, 44.33], [-1.28, 8.31, 44.33], [-1.27, 8.32, 40.92], [-13.79, 1.05, 40.92], [-13.78, 1.05, 37.49], [-1.28, 8.31, 37.49], [-1.28, 8.31, 34.06], [-13.78, 1.05, 34.06], [-13.71, 0.97, 30.6], [-1.36, 8.39, 30.53], [-1.71, 8.16, 27.1], [-13.46, 1.03, 26.91]], "relaxed_positions_A": [[-6.87, 5.78, 6.87], [-3.57, 2.33, 7.14], [-4.74, 9.48, 7.29], [-1.84, 4.46, 7.42], [-0.92, 9.47, 7.52], [-4.8, 4.43, 7.71], [-6.59, 8.07, 7.79], [-0.51, 5.23, 7.91], [-4.39, 1.22, 8.0], [-2.77, 8.19, 8.2], [-1.31, 2.09, 8.18], [-4.62, 6.65, 8.49], [-5.67, 2.0, 8.6], [-0.93, 6.59, 8.76], [-7.15, 4.16, 8.81], [-3.24, 0.77, 9.12], [-4.28, 4.27, 9.99], [-0.32, 0.87, 10.29], [-6.51, 8.15, 10.29], [-1.89, 2.99, 10.45], [-2.8, 7.98, 10.54], [-6.4, 2.95, 10.8], [-4.69, 6.58, 10.93], [-3.17, 3.73, 11.08], [-6.94, 9.49, 11.15], [-0.93, 6.62, 11.29], [-2.6, 0.58, 11.42], [-6.53, 5.25, 11.7], [-5.66, 0.55, 11.78], [-2.76, 5.08, 11.91], [-4.03, 2.67, 11.98], [-0.53, 8.92, 12.24], [-6.97, 2.81, 13.18], [-3.47, 9.06, 13.44], [-4.74, 6.65, 13.51], [-1.86, 1.49, 13.64], [-0.95, 6.49, 13.72], [-4.91, 1.5, 14.01], [-6.57, 5.1, 14.13], [-0.58, 2.26, 14.26], [-4.34, 8.0, 14.34], [-2.82, 5.16, 14.48], [-1.15, 8.77, 14.59], [-4.7, 3.77, 14.88], [-5.61, 8.77, 14.96], [-0.99, 3.61, 15.1], [-7.22, 1.21, 15.17], [-3.22, 7.45, 15.43], [-4.28, 1.35, 16.36], [-0.28, 7.59, 16.62], [-6.51, 5.19, 16.69], [-1.89, 0.03, 16.83], [-2.8, 5.03, 16.91], [-6.35, 0.03, 17.2], [-4.69, 3.64, 17.31], [-3.17, 0.79, 17.44], [-6.92, 6.54, 17.53], [-0.94, 3.7, 17.66], [-2.6, 7.3, 17.78], [-6.55, 2.31, 18.06], [-5.65, 7.31, 18.15], [-2.76, 2.14, 18.28], [-4.03, 9.42, 18.35], [-0.53, 5.98, 18.61], [-6.97, 9.56, 19.55], [-3.47, 6.1, 19.81], [-4.74, 3.7, 19.87], [-1.89, 8.27, 20.02], [-0.95, 3.54, 20.1], [-4.88, 8.23, 20.34], [-6.56, 2.15, 20.48], [-0.58, 8.98, 20.63], [-4.35, 5.05, 20.71], [-2.81, 2.22, 20.85], [-1.14, 5.82, 21.02], [-4.68, 0.82, 21.24], [-5.63, 5.81, 21.31], [-0.97, 0.64, 21.51], [-7.16, 7.94, 21.51], [-3.27, 4.49, 21.82], [-4.25, 8.06, 22.63], [-0.15, 4.71, 22.9], [-6.52, 2.17, 22.99], [-1.98, 6.59, 23.29], [-2.89, 2.12, 23.28], [-6.28, 6.78, 23.54], [-4.68, 0.62, 23.61], [-3.17, 7.54, 23.78], [-6.85, 3.53, 23.83], [-0.9, 0.79, 23.99], [-2.94, 4.35, 24.16], [-6.54, 8.99, 24.37], [-5.49, 4.2, 24.38], [-2.67, 8.92, 24.47], [-4.15, 6.62, 24.7], [-0.73, 3.13, 24.87], [-14.37, 5.78, 6.87], [-11.07, 2.33, 7.14], [-12.24, 9.48, 7.29], [-9.34, 4.46, 7.42], [-8.43, 9.47, 7.52], [-12.3, 4.43, 7.71], [-14.09, 8.07, 7.79], [-8.02, 5.23, 7.91], [-11.9, 1.22, 8.0], [-10.27, 8.19, 8.2], [-8.81, 2.09, 8.18], [-12.12, 6.65, 8.49], [-13.17, 2.0, 8.6], [-8.43, 6.59, 8.76], [-14.65, 4.16, 8.81], [-10.74, 0.77, 9.12], [-11.78, 4.27, 9.99], [-7.82, 0.87, 10.29], [-14.01, 8.15, 10.29], [-9.39, 2.99, 10.45], [-10.3, 7.98, 10.54], [-13.9, 2.95, 10.8], [-12.2, 6.58, 10.93], [-10.67, 3.73, 11.08], [-14.44, 9.49, 11.15], [-8.43, 6.62, 11.29], [-10.1, 0.58, 11.42], [-14.04, 5.25, 11.7], [-13.16, 0.55, 11.78], [-10.26, 5.08, 11.91], [-11.53, 2.67, 11.98], [-8.03, 8.92, 12.24], [-14.47, 2.81, 13.18], [-10.97, 9.06, 13.44], [-12.25, 6.65, 13.51], [-9.36, 1.49, 13.64], [-8.45, 6.49, 13.72], [-12.41, 1.5, 14.01], [-14.07, 5.1, 14.13], [-8.09, 2.26, 14.26], [-11.84, 8.0, 14.34], [-10.32, 5.16, 14.48], [-8.66, 8.77, 14.59], [-12.2, 3.77, 14.88], [-13.11, 8.77, 14.96], [-8.5, 3.61, 15.1], [-14.72, 1.21, 15.17], [-10.72, 7.45, 15.43], [-11.78, 1.35, 16.36], [-7.78, 7.59, 16.62], [-14.01, 5.19, 16.69], [-9.4, 0.03, 16.83], [-10.3, 5.03, 16.91], [-13.85, 0.03, 17.2], [-12.19, 3.64, 17.31], [-10.67, 0.79, 17.44], [-14.42, 6.54, 17.53], [-8.44, 3.7, 17.66], [-10.1, 7.3, 17.78], [-14.05, 2.31, 18.06], [-13.15, 7.31, 18.15], [-10.26, 2.14, 18.28], [-11.53, 9.42, 18.35], [-8.03, 5.98, 18.61], [-14.47, 9.56, 19.55], [-10.93, 6.09, 19.78], [-12.2, 3.7, 19.94], [-9.33, 8.22, 20.03], [-8.44, 3.54, 20.1], [-12.42, 8.21, 20.38], [-14.07, 2.17, 20.52], [-8.07, 9.0, 20.65], [-11.77, 5.06, 20.73], [-10.3, 2.21, 20.89], [-8.58, 5.84, 20.93], [-12.19, 0.82, 21.3], [-13.01, 5.85, 21.36], [-8.5, 0.64, 21.52], [-14.73, 7.87, 21.47], [-10.63, 4.54, 21.81], [-11.7, 8.02, 22.69], [-7.7, 4.65, 22.97], [-14.07, 2.23, 23.09], [-9.24, 6.81, 23.19], [-10.32, 2.16, 23.39], [-13.65, 6.68, 23.65], [-12.24, 0.62, 23.65], [-10.55, 7.55, 23.78], [-14.48, 3.61, 23.91], [-8.4, 0.74, 24.12], [-9.94, 4.43, 24.07], [-14.11, 8.97, 24.15], [-13.18, 4.29, 24.57], [-10.25, 8.96, 24.55], [-11.34, 6.44, 24.68], [-7.96, 3.04, 24.92], [-8.77, 5.92, 44.28], [-11.28, 3.5, 44.28], [-11.26, 3.51, 40.87], [-8.78, 5.92, 40.86], [-8.77, 5.92, 37.43], [-11.28, 3.5, 37.43], [-11.28, 3.5, 34.01], [-8.77, 5.92, 34.01], [-8.74, 5.92, 30.49], [-11.35, 3.56, 30.48], [-11.84, 3.99, 27.07], [-8.64, 5.86, 26.85], [-3.77, 5.92, 44.28], [-6.28, 3.5, 44.28], [-6.26, 3.51, 40.87], [-3.78, 5.92, 40.86], [-3.77, 5.92, 37.43], [-6.27, 3.5, 37.43], [-6.27, 3.5, 34.01], [-3.77, 5.92, 34.01], [-3.74, 5.85, 30.68], [-6.31, 3.5, 30.64], [-6.33, 3.44, 27.2], [-3.44, 5.3, 27.47], [-13.78, 5.92, 44.28], [-1.27, 3.5, 44.28], [-1.26, 3.51, 40.87], [-13.78, 5.92, 40.86], [-13.78, 5.92, 37.43], [-1.27, 3.5, 37.43], [-1.27, 3.5, 34.01], [-13.78, 5.92, 34.01], [-13.85, 6.02, 30.63], [-1.18, 3.43, 30.77], [-0.79, 3.39, 27.53], [-14.06, 6.36, 27.24], [-8.77, 1.08, 44.28], [-11.28, 8.34, 44.28], [-11.26, 8.35, 40.87], [-8.78, 1.08, 40.86], [-8.77, 1.08, 37.43], [-11.28, 8.34, 37.43], [-11.28, 8.34, 34.01], [-8.77, 1.08, 34.01], [-8.79, 1.07, 30.59], [-11.24, 8.28, 30.61], [-11.15, 8.19, 27.15], [-8.55, 0.74, 27.31], [-3.77, 1.08, 44.28], [-6.28, 8.34, 44.28], [-6.26, 8.35, 40.87], [-3.78, 1.08, 40.86], [-3.77, 1.08, 37.43], [-6.27, 8.34, 37.43], [-6.27, 8.34, 34.01], [-3.77, 1.08, 34.01], [-3.8, 1.16, 30.52], [-6.19, 8.31, 30.54], [-5.91, 8.15, 27.08], [-3.7, 1.32, 26.84], [-13.78, 1.08, 44.28], [-1.27, 8.34, 44.28], [-1.26, 8.35, 40.87], [-13.78, 1.08, 40.86], [-13.78, 1.08, 37.43], [-1.27, 8.34, 37.43], [-1.27, 8.34, 34.01], [-13.78, 1.08, 34.01], [-13.7, 0.99, 30.52], [-1.36, 8.41, 30.55], [-1.71, 8.19, 27.11], [-13.46, 1.06, 26.94]], "largest_force_eV_per_A": 0.057}, "run_times": ["structure search with the learned potential PET-MAD and D3 (264 atoms): 599 s on 16 vCPUs (Intel Xeon).", "r²SCAN+rVV10 potentials and edges of a bulk crystal in our DFT code, 2 runs (2 to 32 atoms): 4 to 19 s each on 16 vCPUs (AMD EPYC, Intel Xeon).", "HSE06 band edges of a bulk crystal in our DFT code (32 atoms): 12 s on 60 vCPUs (AMD EPYC).", "HSE06 band edges of a bulk crystal in our DFT code (2 atoms): 5 s on 16 vCPUs (AMD EPYC).", "r²SCAN+rVV10 relaxation of a slab in our DFT code, 3 runs (72 to 264 atoms): 35 to 1,250 s each on 16 vCPUs (AMD EPYC, Intel Xeon).", "r²SCAN+rVV10 single point of a slab in our DFT code, 3 runs (72 to 264 atoms): 34 to 356 s each on 16 vCPUs (AMD EPYC, Intel Xeon)."]}